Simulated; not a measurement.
{"series": "Wet etching by H₃O⁺ (hydrolysis), with 3 further water molecules: Si–Br, with H or SiH₃ on the centre", "what_changes": "the number of SiH₃ groups on the centre", "about": "These values are gathered from the members' own records, and the series may have further members that aren't given here. A pair of members is compared in the methods that have both. The methods disagree on it if two put it in opposite orders, each by more than any stated margin, and it's otherwise too close to tell if one is within that margin. Signs are counted likewise. A percentage is null where the mean size is within the margin. Agreement between methods doesn't show that they're right.", "quantities": [{"quantity": "the free-energy barrier at 25 °C, in kJ/mol, as the largest rise from the separate reactants, their complex or an intermediate", "methods_and_checks": ["Each cluster is a free molecule, whose name gives the bond that breaks after a dash, or as atoms 1 and 2 of its SMILES, and one step's rate isn't a film's etch rate. The functionals' values are def2-TZVPD single points by PySCF 2.15.1, in SMD water unless another continuum is named, on B3LYP-D4's structures, which a learned potential proposed, and with B3LYP-D4's vibrations. Any CCSD(T) is Psi4 1.11's DLPNO, with MP2's correction to the basis limit and ωB97M-V's solvation. The separate reactants are the cluster alone, and the etchant with its waters, each at 1 mol/L but for water, which is pure. Every method's barrier is along the path whose top is the lowest found by ωB97M-V, though it may start from a minimum beside that path, and every method's highest free energy is on that same path, which needn't be the lowest by the other methods. These calculations missed their check against measurements. ωB97M-V's barriers are 13 kJ/mol (17%) off on average for molecules in water, and order 49 of 53 clearly different pairs rightly, but its differences are about as far off as the measured ones are large. Against films' etch rates it's 27 kJ/mol (30%) off for Si, Ge and their compounds, and 44 (54%) too low for metals' oxides. It orders only 24 of 35 clear pairs of films rightly, and wrongly makes nitride faster than silica in dilute HF, and Ge slower than Si in H₂O₂.", "H₃O⁺ has to stay beside the bond, and one of its own few waters attacks, so its barrier is probably higher than in a bath. ", "Water's own path also runs in such a bath, so a barrier above water's doesn't mean that this etchant slows the step."], "members": [{"member": "SiH₃–Br", "note": "Associative. Its record lists a doubt.", "PBE0-D3(BJ)": 53.0, "r²SCAN-D4": 54.3, "LC-ωPBE-D3(BJ)": 55.8, "CCSD(T)": 62.9, "ωB97M-V in C-PCM": 64.8}, {"member": "SiH₂(SiH₃)–Br", "note": "Associative. Its record lists a doubt.", "PBE0-D3(BJ)": 54.8, "r²SCAN-D4": 55.0, "LC-ωPBE-D3(BJ)": 56.4, "CCSD(T)": 67.0, "ωB97M-V in C-PCM": 69.2}, {"member": "SiH(SiH₃)₂–Br", "note": "Associative.", "PBE0-D3(BJ)": 56.9, "r²SCAN-D4": 55.9, "LC-ωPBE-D3(BJ)": 59.2, "ωB97M-V in C-PCM": 70.3}, {"member": "Si(SiH₃)₃–Br", "note": "Associative. Its record lists a doubt.", "PBE0-D3(BJ)": 87.2, "r²SCAN-D4": 83.9, "LC-ωPBE-D3(BJ)": 87.3, "CCSD(T)": 101.4, "ωB97M-V in C-PCM": 94.0}]}, {"quantity": "the path's highest free energy above the separate reactants at 25 °C, in kJ/mol", "methods_and_checks": ["Each cluster is a free molecule, whose name gives the bond that breaks after a dash, or as atoms 1 and 2 of its SMILES, and one step's rate isn't a film's etch rate. The functionals' values are def2-TZVPD single points by PySCF 2.15.1, in SMD water unless another continuum is named, on B3LYP-D4's structures, which a learned potential proposed, and with B3LYP-D4's vibrations. Any CCSD(T) is Psi4 1.11's DLPNO, with MP2's correction to the basis limit and ωB97M-V's solvation. The separate reactants are the cluster alone, and the etchant with its waters, each at 1 mol/L but for water, which is pure. Every method's barrier is along the path whose top is the lowest found by ωB97M-V, though it may start from a minimum beside that path, and every method's highest free energy is on that same path, which needn't be the lowest by the other methods. These calculations missed their check against measurements. ωB97M-V's barriers are 13 kJ/mol (17%) off on average for molecules in water, and order 49 of 53 clearly different pairs rightly, but its differences are about as far off as the measured ones are large. Against films' etch rates it's 27 kJ/mol (30%) off for Si, Ge and their compounds, and 44 (54%) too low for metals' oxides. It orders only 24 of 35 clear pairs of films rightly, and wrongly makes nitride faster than silica in dilute HF, and Ge slower than Si in H₂O₂.", "H₃O⁺ has to stay beside the bond, and one of its own few waters attacks, so its barrier is probably higher than in a bath. ", "Water's own path also runs in such a bath, so a barrier above water's doesn't mean that this etchant slows the step."], "members": [{"member": "SiH₃–Br", "PBE0-D3(BJ)": 53.0, "r²SCAN-D4": 54.3, "LC-ωPBE-D3(BJ)": 55.8, "CCSD(T)": 62.9, "ωB97M-V in C-PCM": 64.8}, {"member": "SiH₂(SiH₃)–Br", "PBE0-D3(BJ)": 54.8, "r²SCAN-D4": 55.0, "LC-ωPBE-D3(BJ)": 56.4, "CCSD(T)": 67.0, "ωB97M-V in C-PCM": 69.2}, {"member": "SiH(SiH₃)₂–Br", "PBE0-D3(BJ)": 56.9, "r²SCAN-D4": 55.9, "LC-ωPBE-D3(BJ)": 59.2, "ωB97M-V in C-PCM": 70.3}, {"member": "Si(SiH₃)₃–Br", "PBE0-D3(BJ)": 87.2, "r²SCAN-D4": 83.9, "LC-ωPBE-D3(BJ)": 87.3, "CCSD(T)": 101.4, "ωB97M-V in C-PCM": 94.0}]}]}